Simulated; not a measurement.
{"formula": "Ca2HfS4", "space_group": "Cmmm", "property": "band gap", "method": {"name": "HSE06, without phonons or spin–orbit coupling, but for the values that name the coupling", "program": "dft", "known_error": "In our tests on 150 semiconductors to which it gave 1 to 4 eV, HSE06 missed the measured gap by 0.3 eV on average, and was up to about 1 eV too narrow in ionic ones."}, "notes": ["The change that spin–orbit coupling makes to the gap is from HSE06 made self-consistent with it."], "values": {"band_gap_eV": 2.65, "gap_type": "direct", "valence_top_at": "Γ", "conduction_bottom_at": "Γ", "least_direct_gap_eV": 2.65, "band_gap_with_spin_orbit_eV": 2.62, "least_direct_gap_with_spin_orbit_eV": 2.62}, "structure": {"cell": {"a": 8.13, "b": 11.184, "c": 3.828}, "sites": [["Ca", "4e", 0.25, 0.25, 0], ["Hf", "2c", 0.5, 0, 0.5], ["S", "4g", 0.286, 0, 0], ["S", "4j", 0, 0.2713, 0.5]], "relaxed_in": "r²SCAN", "starting_structure": "a guess, made by putting other elements into another crystal's structure, and relaxing or resizing it with learned potentials"}, "ground_state": {"method": "r²SCAN", "program": "dft", "energy_above_hull_meV_per_atom": 4, "band_gap_eV": 2.08, "band_gap_with_spin_orbit_eV": 2.06, "magnetic_order": "none"}, "run_times": {"this_property": ["HSE06 single point with band energies (7 atoms, 54 k-points, bands at 3 k-points): 12 s on 16 vCPUs (AMD EPYC).", "HSE06 single point (7 atoms, 24 k-points): 7 s on 16 vCPUs (AMD EPYC).", "HSE06+SOC single point (7 atoms, 24 k-points): 26 s on 16 vCPUs (AMD EPYC).", "Together these used 12 vCPU-minutes."]}}